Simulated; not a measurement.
{"film": "amorphous In–Ga–Zn oxide (In:Ga:Zn = 2:2:1)", "defect": "an added N₂ molecule", "series": "N₂ molecules in amorphous In–Ga–Zn oxide (In:Ga:Zn = 2:2:1), from site to site", "method": "Plane-wave PAW DFT in our DFT code, at the one k-point (¼, ¼, ¼) and at the film's own fixed lattice. r²SCAN found the structures, with the middle of a smooth cutoff at 330 eV in the searches and then at 540 eV. HSE06, DD-PBE0 and HISS are single points at those structures, at 510 eV. DD-PBE0 has 1/ε∞ = 0.278 of exact exchange, by the film's calculated ε∞, and HISS is a double range-separated hybrid. An even number of electrons was relaxed without spin, and then tested for a lower magnetic state in r²SCAN, but not in the hybrids. \"HSE06, relaxed\" is no single point, but has each structure converged again in HSE06. At each charge DFT relaxed starting structures about the site. Where a first round of those gave a form of the wanted sort, with an even number of electrons, a learned potential proposed more. The lowest form of that sort was taken, which needn't be the lowest in the cell. Where hops were searched, it then settled, step by step, into any lower minimum that it reaches with its charge kept, either over less than 0.2 eV or, if that minimum is no hop away, by a way no higher than its lowest hop. The film wasn't annealed about it. Only whole, neutral N₂ was searched. The first starts lay within about 3.5 Å of the chosen O, and were followed wherever they relaxed to. No dispersion correction was added, which would lower a molecule's energy in the film. Its turning and rattling are treated as harmonic vibrations, which is crude in a wide void. A formation energy counts from the free molecule at rest. The edges are from a 2×2×2 mesh through Γ. Electrons that spread over more than a quarter of the atoms are the band's, and give no value. Atoms' charges and spins, lengths and harmonic wavenumbers are r²SCAN's, the last with all but the defect's own atoms held. A free energy adds the ideal gases, those atoms' modes and an O₂'s spin states, less the chosen O's three modes for each O of the film that those atoms include or replace, and no other change in the film's vibrations or edges. To see whether the glass itself had relaxed, each of r²SCAN's forms was undone and relaxed, which can miss a gain. A form one hop away wasn't, and may include one. It's the end of a hop that was recorded, and others may end lower. In, Ga and Zn count as bonded to O, F or N within 2.65, 2.35 and 2.5 Å, and to Cl within 0.35 more. Two anions are bonded within 2.1 Å, or 2.3 with Cl. A metal's count of O leaves out an added O₂. Its bond to O is broken or made if it passes that length by 0.15 Å on both sides. Coordinates are in Å from the middle of the defect's anions, or from the O that has most of a lone hole, as are a form's distances to the chosen site and to other forms. The film's change leaves out any atom that is added or taken out, with its bonds.", "film's_making": "The film is modelled by 8 cubic, periodic and stoichiometric cells of 168 atoms, with no surface and no hydrogen of their own. A learned potential cooled each from a melt, at 10 K/ps from 1,900 to 700 K, at no pressure. r²SCAN relaxed the cells to zero pressure, though a cube keeps a shear stress of about 1 GPa, and aged them: it put a vacancy (neutral, and +2) or a proton at each O, or a hydride beside each metal atom, relaxed, undid that and relaxed again, and kept any form that was over 0.04 eV lower with no O–O or metal–metal bond. A wider search can still find lower ones. A sputtered or ALD film isn't made so, and its structure may differ.", "known_errors": "At 30 sites of ten such defects in three compositions, r²SCAN's search was repeated with up to twice the starts and other random shakes. Of their 55 forms, 51 kept their energy within 0.05 eV. The other four differed by 0.3 to 0.5 eV (20 to 35% of r²SCAN's mean gap), two each way, so a search can miss a lower form. In cells four times as large, relaxed again in r²SCAN at the lower cutoff and with no new search, 55 formation energies moved by 0.13 eV, and 39 levels by 0.12 (root mean squares; both about 9% of that gap). Those of charged added O, of two holes and of two trapped electrons moved by up to 0.5. At the same structures, 16 r²SCAN levels differed in VASP by 0.04 eV, and 47 formation energies by 0.08 (root mean squares; 3 and 6% of that gap).", "lab_check": "No energy or level of this defect in an amorphous film was compared with a measurement, so those and their trends with composition are unchecked.", "cell": {"atoms": "In28 Ga28 Zn14 O98", "side_Å": 12.82, "film's_density_g/cm³": 5.88}, "site": "cell 5, site 74, an O that was chosen beside its cell's widest void", "cell's_gap_eV": {"r²SCAN": 1.34, "HSE06": 2.47, "DD-PBE0": 3.44, "HISS": 3.39, "HSE06, relaxed": 2.51}, "charges": [{"charge": "0", "starting_structures": "27", "it_is": "an N₂ molecule", "bonds": ["N–N at 1.095 Å"], "its_anions": [{"atom": "N", "its_metals_(and_how_many_O_each_has)": "Zn at 2.42 Å (4 O)", "Bader_charge_e": -0.02}, {"atom": "N", "its_metals_(and_how_many_O_each_has)": "In at 2.53 Å (5 O)", "Bader_charge_e": -0.07}], "from_the_chosen_site_Å": 2.84, "film's_change": {"furthest_move": "O by 2.42 Å", "move_over_0.5_Å": "4 O, 2 Ga, 1 In and 3 Zn", "bonds_broken": "2 In–O, 2 Ga–O and 3 Zn–O", "bonds_made": "5 In–O, 3 Ga–O and 3 Zn–O"}, "atoms_within_3.5_Å_xyz": "N -0.47 0.28 0.02; N 0.47 -0.28 -0.02; O -1.05 0.67 -2.49; Zn -1.67 1.11 1.96; O 0.26 -2.56 -1.28; O 2.66 1.17 0.12; Ga -1.25 -2.63 -0.23; O -0.06 2.37 1.83; In 2.74 -0.78 0.98; O 1.79 0.12 2.60; O 0.06 3.09 -0.89; Ga -0.06 2.12 -2.49; O -3.20 0.50 0.95; O -2.00 -2.31 1.52; O -2.66 -1.80 -1.18", "its_own_atoms'_wavenumbers_cm⁻¹": [2368, 294, 221, 199, 153, 116], "formation_energy_eV": {"r²SCAN": 0.64, "HSE06": 0.99, "DD-PBE0": 0.93, "HISS": 0.77, "HSE06, relaxed": 0.99}, "to_add_for_a_free_energy_eV": {"against": "1 bar of N₂"}}], "notes": ["At charge 0, this is the form into which it settled while its hops were searched, 0.80 eV under the first search's lowest in r²SCAN.", "At charge 0, the film doesn't go back once the defect is undone, but in r²SCAN stays 0.08 eV over where it began."], "note_on_the_runs": "A run of rough relaxations has up to four, with the time of all and the steps of the longest.", "run_times": ["rough r²SCAN relaxations of a search, in our DFT code, 11 runs (168 to 170 atoms): 178 to 657 s each on 4 vCPUs (AMD EPYC, Intel Xeon).", "relaxations with a learned potential, and not DFT (170 atoms): 8 s on one shared H100.", "r²SCAN relaxation and single point, in our DFT code, 4 runs (168 to 170 atoms): 190 to 542 s each on 8 vCPUs (AMD EPYC, AMD EPYC 9755, Intel Xeon).", "single points in HSE06, DD-PBE0, HISS, with the search for lower states, in our DFT code, 2 runs (170 atoms): 41 to 43 s each on one H100.", "HSE06 relaxation and single point, in our DFT code, 2 runs (170 atoms): 24 to 26 s each on one H100.", "r²SCAN force constants by finite differences, in our DFT code, 3 runs (168 to 170 atoms): 517 to 1,261 s each on 8 vCPUs (Intel Xeon).", "the molecule N₂ in each method, with its modes, in our DFT code (2 atoms): 272 s on 8 vCPUs (Intel Xeon).", "rough r²SCAN relaxations of a search, in our DFT code (168 atoms): 48 s on 8 vCPUs (AMD EPYC).", "single points in HSE06, DD-PBE0, HISS, with the search for lower states, in our DFT code (168 atoms): 37 s on one H200.", "HSE06 relaxation and single point, in our DFT code (168 atoms): 19 s on one H200.", "single points in r²SCAN, HSE06, DD-PBE0, HISS, with the search for lower states, in our DFT code (168 atoms): 125 s on one H200.", "single points in HSE06, with the search for lower states, in our DFT code (168 atoms): 35 s on one H200."]}